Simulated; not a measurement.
{"formula": "V6PtIn", "space_group": "Pm-3", "property": "orbital make-up of the electronic states", "method": {"name": "r²SCAN, with Löwdin's projections of the states", "program": "our DFT code", "known_error": "In our tests on 61 crystals, our DFT code and VASP agreed within 0.05 eV on a centre and 1 point on a share nine times in ten, but another choice of orbitals often changes a share by 10 to 60% of itself, and typically moves a centre by 0.1 eV, or by 0.3 for an early metal's d and 0.7 for a metal's p."}, "notes": ["Our DFT code projects the states on free atoms' orbitals, made orthogonal by Löwdin's method, and our own script averages over energy, so counts and shares are approximate.", "A shell's centre is the mean energy of the middle 80% of its filled states, over all its element's atoms, and its marks are the means around their 10% and 90% points. Its count includes its share of the bonds, so a formally empty shell has one too.", "Energies are from the Fermi level, and states are counted down to −12 eV, or −17 for V 3d, In 5s and In 5p. A shell may have gaps between its marks, so its centre is a mean and needn't be a level. Weight in a distant band can pull a mark far out, and the centre too.", "Densities of states are of both spins, and are converged to about 5%, except beside narrow peaks and in dips. Those at the Fermi level are averaged over about 0.1 eV, so beside a steep edge they take in its tail.", "The rest of the states lies in shells that aren't named, such as most elements' outer s, or in no orbital, as between the atoms. Most metals' empty p shells aren't projected on, so their neighbours' counts and shares take in part of that weight.", "These states are calculated without spin–orbit coupling, which would split In 5p and Pt 5d.", "The remaining notes are on the crystal's structure and ground state.", "r²SCAN can give a metal moments that are too large, or that the real one lacks, and can choose the wrong order."], "caution": "The crystal's structure or ground state is in some doubt; see the notes after the results.", "structure": {"cell": {"a": 4.887}, "sites": [["V", "6f", 0.2407, 0, 0.5], ["Pt", "1a", 0, 0, 0], ["In", "1b", 0.5, 0.5, 0.5]], "relaxed_in": "r²SCAN", "starting_structure": "a guess, made by putting other elements into a known structure and scaling its cell"}, "values": {"filled_shells": {"V 3d": {"electrons_per_atom": 4.0, "centre_eV": -1.56, "lower_mark_eV": -4.0, "upper_mark_eV": -0.4}, "Pt 5d": {"electrons_per_atom": 8.8, "centre_eV": -4.59, "lower_mark_eV": -5.1, "upper_mark_eV": -2.7}, "In 5s": {"electrons_per_atom": 1.2, "centre_eV": -6.95, "lower_mark_eV": -8.2, "upper_mark_eV": -3.8}, "In 5p": {"electrons_per_atom": 2.8, "centre_eV": -3.03, "lower_mark_eV": -5.3, "upper_mark_eV": -1.2}}, "states_at_the_fermi_level_per_eV_per_atom": 0.97, "mean_states_per_eV_per_atom_in_ranges_from_the_fermi_level": {"−1.5 to 0 eV": 1.25, "−0.3 to 0 eV": 1.01, "0 to 0.3 eV": 1.12, "0 to 1.5 eV": 0.95}, "shares_at_the_fermi_level_percent": {"V 3d": 84, "Pt 5d": 4, "In 5p": 3, "the rest": 9}, "states_at_the_fermi_level_per_eV_per_atom_of_its_element": {"V 3d": 1.09, "Pt 5d": 0.32, "In 5s": 0.024, "In 5p": 0.21}}, "ground_state": {"method": "r²SCAN", "program": "our DFT code", "energy_above_hull_meV_per_atom": 100, "magnetic_order": "antiferromagnetic"}, "notes_on_the_results": {"notes": ["Within 1.5 eV of the Fermi level the density of states, per eV and atom and averaged over about 0.1 eV, is highest (1.91) at −1.35 eV. It stays above half of that from −2.18 to −0.78 eV, which reaches beyond those 1.5 eV. Within 1.5 eV of the Fermi level it is lowest (0.54) at +0.90 eV.", "The remaining notes are on the crystal's structure and ground state.", "In its magnetic order, a distortion strains the crystal by up to 0.6% and shifts atoms by up to 0.01 Å, which is averaged out in the structure that is given."]}, "run_times": {"this_property": ["Our DFT code, r²SCAN single point with density of states (8 atoms, 7×7×7 k-mesh, 14×14×14 k-mesh for the density of states, spin-polarised): 88 s on 16 vCPUs (AMD EPYC)."]}}